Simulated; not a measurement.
{"material": "P2/c NiWO₄(010) on Fm-3m Na₂Te(111)", "family": "junctions of semiconductors and insulators", "design": {"substrate": "Na2Te", "film": "NiWO4", "fit": 1}, "method": "One abrupt interface between two stoichiometric slabs in vacuum, at 0 K, with the film strained to the substrate. Indices are on the axes of each space group's standard setting. Each crystal was relaxed beforehand in r²SCAN+rVV10 in VASP. The learned potential PET-MAD ranked its faces and endings, and with D3 chose the arrangement, and but for magnetic metals and some other magnets set the film's thinning and inner displacements and each slab's far face, which DFT holds as they are. r²SCAN+rVV10 in our DFT code (PAW, 480 eV, dipole correction) relaxed up to 6 Å on each side of the interface, and the same atoms of each slab alone, for up to three pairs of endings. The values are those of the pair with the highest work of separation less the cost of its two cuts, which is the potential's less what the bare slabs gain in DFT. Band edges are those of the unstrained bulk crystals in HSE06, plus any spin–orbit shift from r²SCAN in VASP, lined up by the atoms' potentials in each slab's middle, and followed to the interface along any field there.", "check_against_measurements": {"summary": "The valence offsets were compared with published measurements on 103 pairs, whatever face was measured, and the conduction offsets on 40, many of them derived from measured gaps. They were 0.91 and 0.93 eV off (root mean square). Half of the valence offsets were within 0.38 eV, but 19 missed by over 1 eV, and the worst by 3.9 eV. Sorted afterwards, those with a face that is said to be made neutral by a partly filled plane, or with a warning of a field, did no better than predicting no change, and those with a gap of over 6 eV were about 1.2 eV off. The work and the dipole are unchecked. About a fifth of the library was added after this comparison: most of its magnets, ordered alloys and semimetals, every crystal of over 24 atoms, and those with Pr, Nd or a noble gas.", "properties": {"valence offset": {"bar": "missed, with a mean error in a change of 0.92 eV, against a bar of 0.35 and 1.76 for predicting no change", "least_change_taken_as_resolved": "0.95 eV"}, "conduction offset": {"bar": "missed, with a mean error in a change of 0.70 eV, against a bar of 0.35 and 1.42 for predicting no change", "least_change_taken_as_resolved": "0.95 eV"}}}, "known_limit": "Our DFT code often warns that a k-mesh, which is shifted off Γ, lacks the crystal's symmetry. For 107 bulk crystals with that warning, the HSE06 gaps were within 0.1 eV of VASP's. Its effect on the slabs is untested.", "warnings": ["HSE06 can miss a magnet's gap by over 1 eV. It makes those of iron(III)'s and chromium(III)'s oxides too wide, and those of manganese(II)'s compounds too narrow.", "Nothing tests how far the two crystals would react in time, or whether this interface could be grown. Other faces, endings or oxygen contents can give very different values."], "substrate": {"formula": "Na2Te", "space_group": "Fm-3m", "lattice_lengths_A": [7.223, 7.223, 7.223], "face": "(111)", "cells_in_the_ending": 1, "outer_planes_before_relaxing": "Na, Te at 1.0 Å, Na at 2.1 Å", "on_the_relaxed_bare_face": "each element's outermost atom lies at a depth of 0.0 Å for Na and 0.8 Å for Te", "hse06_gap_eV": 2.72, "r2scan_rvv10_gap_without_spin_orbit_coupling_eV": 2.66, "spin_orbit_coupling_included": true, "bare_ionisation_energy_eV": 4.42, "bare_electron_affinity_eV": 1.7}, "film": {"formula": "NiWO4", "space_group": "P2/c", "lattice_lengths_A": [4.557, 5.634, 4.89], "face": "(010)", "cells_in_the_ending": 1, "outer_planes_before_relaxing": "Ni₂O₄, W₂ at 1.1 Å, O₄ at 1.5 Å, O₄ at 2.7 Å", "on_the_relaxed_bare_face": "each element's outermost atom lies at a depth of 0.0 Å for O, 0.4 Å for Ni and 1.1 Å for W", "note": "The lattice lengths are the unstrained crystal's, and the bare levels the strained film's.", "hse06_gap_eV": 3.89, "r2scan_rvv10_gap_without_spin_orbit_coupling_eV": 2.11, "spin_orbit_coupling_included": false, "bare_ionisation_energy_eV": 7.47, "bare_electron_affinity_eV": 3.58}, "fit": "1 cell of NiWO₄(010) on 2 of Na₂Te(111), with [001] along [10-1], in 45.2 Å² and 126 atoms; the film is strained by +4.5% and −2.9% in the plane and +0.1% along its normal", "values": {"valence_offset_eV": -1.86, "conduction_offset_eV": -0.69, "work_of_separation_J_per_m2": 0.57, "shortest_distance_across_A": 2.31, "interface_dipole_eV": 1.19, "alignment": "staggered (type II), with the lower conduction edge in NiWO₄ and the higher valence edge in Na₂Te"}, "standard_errors": {}, "definitions": {"valence_offset_eV": "The film's valence edge less the substrate's.", "conduction_offset_eV": "The film's conduction edge less the substrate's.", "work_of_separation_J_per_m2": "The energy to part the interface into two relaxed slabs, with the film still strained.", "shortest_distance_across_A": "The shortest distance between an atom of the substrate and one of the film.", "interface_dipole_eV": "How far joining raises the film's levels against the substrate's, from where a common vacuum level puts them."}, "search": ["the learned potential PET-MAD, with D3's dispersion, relaxed 32 placings, and has a work of separation of 0.52 J/m² for this one", "Na₂Te ends, before relaxing and in one cell of its face, in Na, Te at 1.0 Å, Na at 2.1 Å", "NiWO₄ ends, before relaxing and in one cell of its face, in Ni₂O₄, W₂ at 1.1 Å, O₄ at 1.5 Å, O₄ at 2.7 Å", "the potential has no spin, and was given Mg in place of Ni"], "other_endings": [], "bonding": "shortest distance across 2.31 Å (O–Na, the film's atom first); contacts within 1.17 times their covalent radii and 0.7 Å of both atoms' shortest: O–Na 6.6 per nm² at 2.31–2.45 Å, Ni–Te 2.2 per nm² at 2.92 Å", "magnetism": ["bulk NiWO₄ is antiferromagnetic, with 1.6 µB on Ni, which came lowest from 7 collinear starts in VASP's r²SCAN before it was relaxed, by 11 meV for each magnetic atom; longer and non-collinear orders weren't tried, and the real crystal's may differ", "in our DFT code's spheres, which differ from VASP's, its magnetic atoms nearest the interface have 1.6 µB on Ni, against 1.6 µB on Ni at the bare face; inside the slab they have 1.6 µB on Ni", "NiWO₄'s cells are counted as magnetic ones, and its slab's moments needn't cancel", "NiWO₄'s edges leave out spin–orbit coupling", "with spins started as in the bulk, the joined cell has 0.0 µB, and its parts 0.0"], "moments_of_the_structures_atoms_bohr_magnetons": [0.0, -0.0, 0.0, -0.0, 0.0, 0.0, 0.0, 0.0, 0.0, 0.0, 0.0, -0.0, 0.0, -0.02, 0.0, -0.0, 0.0, 0.0, 0.0, -0.0, -0.0, -0.0, -0.0, 0.0, -0.0, -0.0, 0.0, 0.0, 0.05, -0.0, -0.03, 0.03, 0.03, -0.03, 1.58, -1.58, 0.0, -0.0, -0.05, 0.05, 0.05, -0.05, 0.02, -0.02, -0.02, 0.02, -0.0, 0.0, 1.65, -1.65, 0.05, -0.05, -0.05, 0.05, -0.05, 0.05, 0.05, -0.05, 1.64, -1.64, 0.0, -0.0, -0.02, 0.02, 0.02, -0.02, 0.02, -0.02, -0.02, 0.02, -0.0, 0.0, 1.64, -1.64, 0.06, -0.06, -0.06, 0.06, -0.06, 0.06, 0.06, -0.06, 1.64, -1.64, 0.0, -0.0, -0.02, 0.02, 0.02, -0.02, 0.02, -0.02, -0.02, 0.02, 0.0, 0.0, 1.62, -1.63, 0.06, -0.06, -0.06, 0.06, -0.06, 0.06, 0.06, -0.06, 1.62, -1.64, 0.0, -0.0, -0.01, 0.01, 0.01, -0.01, 0.03, -0.05, -0.05, 0.03, -0.0, -0.0, 1.59, -1.56, 0.03, -0.03, -0.03, 0.02], "structure": {"cell_A": [[5.108, 0.0, 0.0], [0.0, 8.847, 0.0], [0.0, 0.0, 56.0]], "symbols": "Na Te Na Na Te Na Na Te Na Na Te Na Na Te Na Na Te Na Na Te Na Na Te Na Na Te Na Na Te Na O O O O Ni Ni W W O O O O O O O O W W Ni Ni O O O O O O O O Ni Ni W W O O O O O O O O W W Ni Ni O O O O O O O O Ni Ni W W O O O O O O O O W W Ni Ni O O O O O O O O Ni Ni W W O O O O O O O O W W Ni Ni O O O O", "substrate_atoms": 30, "positions_from_the_learned_potential_A": [[2.56, 1.48, 6.98], [0.0, 2.95, 7.85], [0.01, 0.01, 8.95], [5.1, 2.95, 11.01], [0.0, 0.0, 12.06], [2.55, 1.47, 13.1], [0.0, 0.0, 15.19], [2.55, 1.47, 16.23], [0.0, 2.95, 17.27], [2.55, 1.47, 19.36], [0.0, 2.95, 20.4], [0.03, 0.01, 21.41], [5.05, 2.96, 23.59], [0.19, 0.02, 24.42], [2.8, 1.43, 25.42], [0.0, 5.9, 6.98], [2.56, 7.37, 7.85], [2.56, 4.43, 8.95], [2.55, 7.37, 11.01], [2.55, 4.42, 12.06], [5.11, 5.9, 13.1], [2.55, 4.42, 15.19], [0.0, 5.9, 16.23], [2.55, 7.37, 17.27], [0.0, 5.9, 19.36], [2.55, 7.37, 20.4], [2.51, 4.42, 21.53], [2.63, 7.36, 23.5], [2.33, 4.43, 24.76], [4.86, 6.06, 25.67], [2.8, 7.39, 49.01], [1.0, 5.22, 49.02], [2.8, 2.97, 49.01], [1.0, 0.8, 49.02], [4.46, 4.09, 48.55], [4.46, 8.52, 48.55], [1.9, 6.3, 47.93], [1.9, 1.88, 47.93], [0.35, 7.31, 47.46], [3.45, 5.31, 47.46], [0.35, 2.88, 47.46], [3.45, 0.88, 47.46], [0.92, 5.31, 46.24], [2.9, 7.31, 46.24], [0.92, 0.89, 46.25], [2.9, 2.88, 46.24], [4.46, 6.31, 45.83], [4.46, 1.89, 45.83], [1.91, 4.1, 44.92], [1.91, 8.52, 44.92], [3.68, 5.16, 44.7], [0.14, 7.46, 44.7], [3.68, 0.74, 44.7], [0.14, 3.04, 44.7], [2.72, 7.4, 43.28], [1.1, 5.23, 43.28], [2.72, 2.97, 43.28], [1.1, 0.8, 43.28], [4.46, 4.1, 43.1], [4.46, 8.52, 43.1], [1.91, 6.31, 42.1], [1.91, 1.89, 42.1], [0.29, 7.29, 41.76], [3.53, 5.34, 41.76], [0.29, 2.87, 41.76], [3.53, 0.91, 41.76], [0.98, 5.34, 40.5], [2.84, 7.29, 40.5], [0.98, 0.91, 40.5], [2.84, 2.87, 40.5], [4.46, 6.32, 40.16], [4.46, 1.89, 40.16], [1.91, 4.1, 39.15], [1.91, 8.53, 39.15], [3.66, 5.23, 38.98], [0.17, 7.4, 38.98], [3.66, 0.8, 38.98], [0.17, 2.97, 38.98], [2.72, 7.4, 37.64], [1.1, 5.23, 37.64], [2.72, 2.97, 37.64], [1.1, 0.8, 37.64], [4.46, 4.1, 37.46], [4.46, 8.52, 37.46], [1.91, 6.31, 36.46], [1.91, 1.89, 36.46], [0.29, 7.29, 36.12], [3.53, 5.34, 36.12], [0.29, 2.87, 36.12], [3.53, 0.91, 36.12], [0.98, 5.34, 34.86], [2.84, 7.29, 34.86], [0.98, 0.91, 34.86], [2.84, 2.87, 34.86], [4.46, 6.32, 34.52], [4.46, 1.89, 34.52], [1.91, 4.1, 33.52], [1.91, 8.53, 33.52], [3.66, 5.23, 33.34], [0.17, 7.4, 33.34], [3.66, 0.8, 33.34], [0.17, 2.97, 33.34], [2.7, 7.47, 31.9], [1.15, 5.16, 31.91], [2.67, 3.04, 31.89], [1.13, 0.76, 31.89], [4.47, 4.08, 31.76], [4.46, 8.55, 31.72], [1.96, 6.28, 30.8], [1.87, 1.92, 30.76], [0.37, 7.31, 30.4], [3.56, 5.33, 30.43], [0.28, 2.89, 30.37], [3.44, 0.91, 30.34], [1.04, 5.31, 29.15], [2.96, 7.32, 29.17], [0.85, 0.91, 29.14], [2.85, 2.93, 29.11], [4.55, 6.34, 28.8], [4.41, 1.92, 28.69], [1.96, 4.15, 27.83], [1.9, 8.53, 28.11], [3.73, 5.23, 27.68], [0.31, 7.38, 27.62], [3.48, 0.84, 27.57], [0.2, 3.0, 27.61]], "relaxed_positions_A": [[2.56, 1.48, 6.98], [0.0, 2.95, 7.85], [0.01, 0.01, 8.95], [5.1, 2.95, 11.01], [0.0, 0.0, 12.06], [2.55, 1.47, 13.1], [0.0, 0.0, 15.19], [2.55, 1.47, 16.23], [0.0, 2.95, 17.27], [2.55, 1.47, 19.36], [0.0, 2.95, 20.4], [0.03, 0.01, 21.42], [5.05, 2.96, 23.6], [0.19, 0.02, 24.47], [2.78, 1.43, 25.52], [0.0, 5.9, 6.98], [2.56, 7.37, 7.85], [2.56, 4.43, 8.95], [2.55, 7.37, 11.01], [2.55, 4.42, 12.06], [5.11, 5.9, 13.1], [2.55, 4.42, 15.19], [0.0, 5.9, 16.23], [2.55, 7.37, 17.27], [0.0, 5.9, 19.36], [2.55, 7.37, 20.4], [2.52, 4.42, 21.5], [2.64, 7.37, 23.52], [2.32, 4.42, 24.86], [4.89, 6.05, 25.72], [2.8, 7.39, 48.91], [1.0, 5.22, 48.92], [2.8, 2.97, 48.91], [1.0, 0.8, 48.92], [4.46, 4.09, 48.44], [4.46, 8.52, 48.44], [1.9, 6.3, 47.83], [1.9, 1.88, 47.83], [0.35, 7.31, 47.35], [3.46, 5.31, 47.35], [0.35, 2.88, 47.35], [3.45, 0.88, 47.35], [0.92, 5.31, 46.14], [2.9, 7.31, 46.14], [0.92, 0.89, 46.14], [2.9, 2.88, 46.14], [4.46, 6.32, 45.72], [4.46, 1.89, 45.72], [1.91, 4.1, 44.82], [1.91, 8.53, 44.82], [3.68, 5.17, 44.6], [0.14, 7.46, 44.6], [3.68, 0.74, 44.6], [0.14, 3.04, 44.6], [2.72, 7.4, 43.17], [1.1, 5.23, 43.17], [2.72, 2.97, 43.17], [1.1, 0.81, 43.17], [4.46, 4.1, 43.0], [4.46, 8.53, 43.0], [1.91, 6.31, 41.99], [1.91, 1.89, 41.99], [0.29, 7.29, 41.66], [3.53, 5.34, 41.66], [0.29, 2.87, 41.66], [3.53, 0.91, 41.66], [0.98, 5.34, 40.39], [2.84, 7.29, 40.39], [0.98, 0.92, 40.39], [2.84, 2.87, 40.39], [4.46, 6.32, 40.06], [4.46, 1.89, 40.06], [1.91, 4.1, 39.05], [1.91, 8.53, 39.05], [3.66, 5.23, 38.88], [0.17, 7.4, 38.87], [3.66, 0.81, 38.88], [0.17, 2.98, 38.87], [2.72, 7.4, 37.54], [1.1, 5.23, 37.54], [2.72, 2.97, 37.54], [1.1, 0.81, 37.54], [4.46, 4.1, 37.36], [4.46, 8.53, 37.36], [1.91, 6.31, 36.35], [1.91, 1.89, 36.35], [0.29, 7.29, 36.02], [3.53, 5.34, 36.02], [0.29, 2.87, 36.02], [3.53, 0.91, 36.02], [0.98, 5.34, 34.75], [2.84, 7.29, 34.75], [0.98, 0.92, 34.75], [2.84, 2.87, 34.75], [4.46, 6.32, 34.42], [4.46, 1.89, 34.42], [1.91, 4.1, 33.41], [1.91, 8.53, 33.41], [3.66, 5.23, 33.24], [0.17, 7.4, 33.24], [3.66, 0.81, 33.24], [0.17, 2.98, 33.24], [2.71, 7.48, 31.88], [1.13, 5.15, 31.88], [2.68, 3.06, 31.86], [1.12, 0.75, 31.87], [4.47, 4.09, 31.72], [4.46, 8.54, 31.71], [1.95, 6.29, 30.75], [1.89, 1.9, 30.72], [0.33, 7.3, 30.41], [3.56, 5.33, 30.42], [0.27, 2.88, 30.36], [3.49, 0.92, 30.36], [1.03, 5.3, 29.14], [2.9, 7.34, 29.16], [0.92, 0.9, 29.12], [2.85, 2.95, 29.1], [4.52, 6.33, 28.81], [4.44, 1.94, 28.7], [1.97, 4.15, 27.75], [1.89, 8.52, 27.99], [3.69, 5.23, 27.69], [0.3, 7.4, 27.67], [3.51, 0.81, 27.63], [0.23, 3.0, 27.61]], "largest_force_eV_per_A": 0.066}, "run_times": ["structure search with the learned potential PET-MAD and D3 (126 atoms): 404 s on 16 vCPUs (AMD EPYC).", "r²SCAN+rVV10 potentials and edges of a bulk crystal in our DFT code, 2 runs (3 to 24 atoms): 5 to 18 s each on 16 vCPUs (AMD EPYC).", "HSE06 band edges of a bulk crystal in our DFT code (3 atoms): 6 s on 16 vCPUs (AMD EPYC).", "HSE06 band edges of a bulk crystal in our DFT code (24 atoms): 15 s on 60 vCPUs (AMD EPYC).", "r²SCAN+rVV10 relaxation of a slab in our DFT code, 3 runs (30 to 126 atoms): 53 to 1,345 s each on 16 vCPUs (AMD EPYC, Intel Xeon).", "r²SCAN+rVV10 single point of a slab in our DFT code, 3 runs (30 to 126 atoms): 21 to 573 s each on 16 vCPUs (AMD EPYC, Intel Xeon)."]}